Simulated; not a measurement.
{"property": "how strain changes a point defect's energies", "host": "SiGe ordered as zinc blende", "formula": "SiGe", "defect": "B on a site of Ge paired with P on a site of Ge", "symbol": "B_Ge–P_Ge", "method": "Plane-wave PAW DFT, in a supercell of 256 sites with one k-point away from Γ, Gaussian smearing of 0.01 eV and no symmetry, at 0 K and without vibrations, dispersion or spin–orbit coupling. Each charge starts from its own lowest site, structure and spin, which a search of many sites, rebonded shapes and random moves had found in r²SCAN and HSE06, without strain and with an older build. HSE06 relaxed the atoms to 0.005 eV/Å without strain, and to 0.01 at each strain of the series. DD-r²SCAN and r²SCAN each moved the atoms again, without strain. Each method has its own lattice and elastic constants, and its cutoff's middle is 390 eV in HSE06, 450 eV in DD-r²SCAN and 450 eV in r²SCAN. DD-r²SCAN is a dielectric-dependent global hybrid on r²SCAN, whose 7.7% of exact exchange is the inverse of r²SCAN's optical permittivity. G₀W₀ gives only the slope of the host's gap, on r²SCAN's orbitals and lattice and among 6×6×6 k-points. Each relaxed cell was searched for lower electronic states. A strained one starts from the unstrained structure and magnetic order, so another form may come lower under strain. Dipoles come from the stress less the perfect supercell's, averaged over the defect's own symmetry.", "known_error": "Against measurements, and as a share of their mean size, HSE06 missed the volumes of 12 dopants in Si, Ge, GaAs and diamond by 20% on average, the pressure shifts of 16 levels in Si, Ge, GaAs and InP by 19%, and the traceless dipoles of 6 defects in Si and diamond by 26%, with every clear sign right. Most of those levels' shifts are largely the band's own. No other host was checked, and so no oxide or nitride.", "definitions": "Strain and stress are positive in tension. The conventional cell's a lies along x and its b in the plane of x and y, and tensors are listed as xx, yy, zz, yz, xz and xy. The elastic dipole is minus the formation energy's slope in the strain, with the atoms' chemical potentials fixed. The relaxation volume is that energy's slope in the pressure, where 1 Å³ is 6.24 meV/GPa. It's the crystal's change of volume at a fixed number of sites. An atom's listed neighbours are only its nearest, and may leave out bonds that are over about a tenth longer. Under biaxial strain the crystal is a film on the named plane with a free face, and under uniaxial stress a bar along the named direction with free sides, both by linear elasticity. Slopes are for the printed orientation under each equivalent plane or direction. The series takes at each sign the one that lowers the energy most, as if the defect could turn.", "notes": [], "host_crystal": {"space_group": "F-43m", "a_b_c_Å": {"HSE06": [5.551, 5.551, 5.551], "DD-r²SCAN": [5.539, 5.539, 5.539], "r²SCAN": [5.547, 5.547, 5.547]}, "volume_per_atom_Å3": {"HSE06": 21.38, "DD-r²SCAN": 21.24, "r²SCAN": 21.33}, "bulk_modulus_GPa": {"HSE06": 85, "DD-r²SCAN": 87, "r²SCAN": 84}, "elastic_constants_in_HSE06_GPa": {"C11": 150, "C12": 53, "C44": 76}, "band_gap_eV": {"HSE06": 1.1, "DD-r²SCAN": 1.08, "r²SCAN": 0.77}, "gap_under_pressure_meV_per_GPa": {"HSE06": -17.6, "DD-r²SCAN": -16.5, "r²SCAN": -17.5, "G₀W₀": -11.4}}, "states": [{"charge": 0, "net_spin_μB": 0, "structure_in_HSE06": {"point_group_within_0.04_Å": "m", "in_words": "One P has 4 Si at 2.35 to 2.42 Å, and lies on a site of Ge, which in the perfect crystal has 4 neighbours at a mean 2.40 Å. One B has 4 Si at 2.08 to 2.11 Å, and lies on a site of Ge, which in the perfect crystal has 4 neighbours at a mean 2.40 Å. The host's other largest moves are Si by 0.33 Å, Si by 0.31 Å and Si by 0.31 Å.", "nearest_atoms_Å": ["P -1.34 -0.01 -1.34", "B 1.34 0.01 1.34", "Si 2.58 1.20 0.17", "Si 0.17 1.20 2.58", "Si 0.14 -1.21 0.14", "Si 2.56 -1.22 2.56", "Si -2.74 1.36 -0.04", "Si -0.04 1.36 -2.74", "Si -2.73 -1.35 -2.73"]}, "Bader_charges_and_volumes_in_HSE06": "P -1.53 e and 27.8 Å³; B -1.15 e and 16.1 Å³; the perfect host's Ge -0.29 e and 23.2 Å³; the perfect host's Si +0.29 e and 19.6 Å³", "elastic_dipole_eV": {"HSE06": [-15.0, -14.8, -15.0, -0.2, 0.0, -0.2], "DD-r²SCAN": [-14.7, -14.5, -14.7, -0.2, 0.0, -0.2], "r²SCAN": [-14.4, -14.2, -14.4, -0.2, 0.0, -0.2]}, "relaxation_volume_Å3": {"HSE06": -28.1, "DD-r²SCAN": -27.0, "r²SCAN": -27.2}, "slopes_of_the_formation_energy": {"meV_per_%_of_biaxial_strain": {"(0 0 1), (1 0 0)": {"HSE06": 192, "DD-r²SCAN": 188, "r²SCAN": 185}, "(0 1 0)": {"HSE06": 196, "DD-r²SCAN": 192, "r²SCAN": 188}}, "meV_per_%_of_strain_under_uniaxial_stress": {"[1 1 0], [1 0 -1], [0 1 1], [1 0 1]": {"HSE06": 94, "DD-r²SCAN": 93, "r²SCAN": 91}, "[1 -1 0], [0 1 -1]": {"HSE06": 90, "DD-r²SCAN": 89, "r²SCAN": 88}}}}], "agreement_of_the_methods": "Each of the defect's volumes and slopes has 3 methods. Of the 5 that aren't close to zero, they agree on every sign, and their range is a median 4% of the largest size.", "series_in_HSE06": {"hydrostatic_pressure": {"volume_change_%": [-1.5, 0.0, 1.5], "pressure_GPa": [1.32, 0.0, -1.23], "band_gap_eV": [1.074, 1.096, 1.118], "charge_0": {"change_in_formation_energy_meV": [-229, 0, 220], "mean_distance_from_P_to_its_4_nearest_Si_Å": [2.358, 2.371, 2.383], "mean_distance_from_B_to_its_4_nearest_Si_Å": [2.079, 2.091, 2.103]}}, "biaxial_strain_on_(0 0 1)_unless_another_is_named": {"strain_%": [-2.0, -1.0, 0.0, 1.0, 2.0], "stress_GPa": [-3.53, -1.71, 0.0, 1.6, 3.09], "volume_change_per_unit_strain": 1.29, "band_gap_eV": [0.855, 0.977, 1.096, 0.923, 0.755], "charge_0": {"plane": ["(0 1 0)", "(0 1 0)", null, "(0 0 1)", "(0 0 1)"], "change_in_formation_energy_meV": [-406, -200, 0, 188, 369], "mean_distance_from_P_to_its_4_nearest_Si_Å": [2.347, 2.358, 2.371, 2.381, 2.392], "mean_distance_from_B_to_its_4_nearest_Si_Å": [2.07, 2.081, 2.091, 2.101, 2.112]}}, "uniaxial_stress_along_[1 1 0]_unless_another_is_named": {"strain_%": [-1.0, 0.0, 1.0], "stress_GPa": [-1.62, 0.0, 1.55], "volume_change_per_unit_strain": 0.62, "band_gap_eV": [0.991, 1.096, 1.006], "charge_0": {"direction": ["[1 1 0]", null, "[1 -1 0]"], "change_in_formation_energy_meV": [-95, 0, 89], "mean_distance_from_P_to_its_4_nearest_Si_Å": [2.366, 2.371, 2.376], "mean_distance_from_B_to_its_4_nearest_Si_Å": [2.086, 2.091, 2.096]}}}, "run_times": ["HSE06 relaxation and search for lower states of the perfect supercell, in the DFT code (256 atoms): 55 s on one H200.", "HSE06 relaxation and search for lower states, in the DFT code (256 atoms): 66 s on one H200.", "HSE06 relaxations and searches for lower states under strain of the perfect supercell, in the DFT code, 4 runs (256 atoms): 92 to 180 s each on one H200.", "HSE06 relaxations and searches for lower states under strain of the perfect supercell, in the DFT code (256 atoms): 205 s on one H100.", "HSE06 relaxations and searches for lower states under strain, in the DFT code (256 atoms): 392 s on one H200.", "DD-r²SCAN relaxation and search for lower states of the perfect supercell, in the DFT code (256 atoms): 74 s on one H200.", "DD-r²SCAN relaxation and search for lower states, in the DFT code (256 atoms): 89 s on one H200.", "r²SCAN relaxation and search for lower states of the perfect supercell, in the DFT code (256 atoms): 131 s on 32 vCPUs (AMD EPYC).", "r²SCAN relaxation and search for lower states, in the DFT code (256 atoms): 170 s on 32 vCPUs (AMD EPYC)."]}